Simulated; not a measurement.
{"film": "amorphous In–Ga–Zn oxide (In:Ga:Zn = 1:1:2)", "defect": "an oxygen vacancy", "series": "Oxygen vacancies in amorphous In–Ga–Zn oxide (In:Ga:Zn = 1:1:2), from site to site", "method": "Plane-wave PAW DFT in our DFT code, at the one k-point (¼, ¼, ¼) and at the film's own fixed lattice. r²SCAN found the structures, with the middle of a smooth cutoff at 330 eV in the searches and then at 540 eV. HSE06, DD-PBE0 and HISS are single points at those structures, at 510 eV. DD-PBE0 has 1/ε∞ = 0.28 of exact exchange, by the film's calculated ε∞, and HISS is a double range-separated hybrid. An even number of electrons was relaxed without spin, and then tested for a lower magnetic state in r²SCAN, but in the hybrids only at saddles with a narrow gap. \"HSE06, relaxed\" is no single point, but has each structure converged again in HSE06. At each charge DFT relaxed starting structures about the site, and for a full shell that stayed there a learned potential proposed more. The lowest form at the site was taken, which needn't be the lowest in the cell. Where hops were searched, it then settled, step by step, into any lower minimum that it reaches with its electrons kept, either over less than 0.2 eV or, if that minimum is no hop away, by a way no higher than its lowest hop. Values are for the settled form unless they say otherwise. A vacancy lies at that O site of the perfect film which is left over when all O are matched to those by the least movement, so it can move while trapped electrons stay on some of the same metals. An ionised one often settles at another site, and its main level then includes that move. Annealing, which wasn't done, would let an ionised one find lower sites and the glass close up further about it, and so raise its levels. A hop moves an O or H by over 1.5 Å to another site, or changes what an H is bonded to. It keeps any trapped electrons at every minimum and saddle on its way, and in r²SCAN has a barrier back of at least 0.15 eV. Its barrier is r²SCAN's highest saddle over the start, with no zero-point energy or correction for images. Where it has several, those within 0.1 eV of that one were tested too, and some lower ones, as where its prefactor is large. Its rate adds the waiting time over any of them that lengthens the wait by a quarter or more in some method. An untested one may still be the slowest. A rate is along that one way, and counts no time in any minimum but the start. A hop's end may fall further. A single hop may be undone, so these aren't the activation energies of diffusion. Climbing-image nudged elastic bands (NEBs) ran towards the likeliest neighbouring minima. A saddle was sought at each hump, and any that converged was relaxed down both sides, until saddles, or NEBs with no hump, joined the two ends, or a few rounds had run. The lowest hops found are given, with each sort of end in turn. Rates are from harmonic transition-state theory with quantum modes and no thermal expansion, times Skodje and Truhlar's tunnelling factor for a parabolic barrier. A prefactor is one saddle's rate divided by exp(−barrier/kT), so it includes the zero-point energy, which the barrier leaves out. Every method's rate has r²SCAN's prefactor, in which any other mode within 15 cm⁻¹ of zero counts as 15. The modes are the whole cell's, at the lower cutoff. Structures and charges are r²SCAN's. In, Ga and Zn count as bonded to O within 2.65, 2.35 and 2.5 Å, and to H within 2.45, 2.2 and 2.25. A bond to O is broken or made if it passes that by 0.15 Å on both sides. Coordinates are in Å from the O, the vacant site, the H or the middle of two H.", "film's_making": "The film is modelled by 8 cubic, periodic and stoichiometric cells of 162 atoms, with no surface and no hydrogen of their own. A learned potential cooled each from a melt, at 30 K/ps from 1,900 to 700 K, at no pressure. Most compositions were cooled more slowly, but those like this one then tend to crystallise. r²SCAN relaxed the cells to zero pressure, though a cube keeps a shear stress of about 1 GPa, and aged them: it put a vacancy (neutral, and +2) or a proton at each O, or a hydride beside each metal atom, relaxed, undid that and relaxed again, and kept any form that was over 0.04 eV lower with no O–O or metal–metal bond. A wider search can still find lower ones. A sputtered or ALD film isn't made so, and its structure may differ.", "known_errors": "At 34 sites r²SCAN's search was repeated with twice the effort and another seed. Of their 50 lowest barriers, 37 stayed within 0.05 eV. The rest moved by a median of 24%, and three several-fold, mostly as the defect began in another form. At the full cutoff and with opposite finite differences, 12 hops' r²SCAN prefactors moved by 0.08 of a decade (root mean square; 20%), but the harmonic approximation itself wasn't tested. Converged again in cells eight times as large, in r²SCAN at the lower cutoff, 61 barriers moved by 0.10 eV (root mean square; 12% of their mean), and most where the defect rearranges the film widely. Nine more had saddles whose filled level lay over r²SCAN's conduction edge or within 0.3 eV of it, and at least four of those ionised. Even with their electrons kept at the defect, the nine fell by 25% on average (17% in HSE06 at those structures), and two by over 75%. At the same structures, 31 r²SCAN barriers differed in VASP by 0.05 eV (root mean square; 6%). Against the RPA at the same structures, 36 barriers of defects with H were on average 12% lower in r²SCAN, and 7 to 8% in HSE06 and DD-PBE0, while HISS's scattered by 12%. For 24 of bare vacancies, the root mean square difference was 5% in HSE06 and DD-PBE0, 10% in r²SCAN and 14% in HISS. ", "lab_check": "We found no measured barrier or rate that is known to be this defect's, so these values are unchecked. Models of films' anneals and transistors' drift that were built on like calculations have missed their tests against measurements.", "cell": {"atoms": "In18 Ga18 Zn36 O90", "side_Å": 12.61, "film's_density_g/cm³": 5.67}, "site": "cell 3, site 109 (In2Zn2), an O that was chosen at random, apart from its cell's others", "charges": [{"charge": "+2", "start": {"vacant_O_site_in_the_perfect_film": {"its_metals_(and_how_many_O_each_has)": "Zn at 1.98 Å (4 O), In at 2.11 Å (5 O), Zn at 2.13 Å (4 O), In at 2.21 Å (6 O)", "Bader_charge_e": -1.29, "electron's_potential_energy_over_the_mean_at_O_eV": -0.21}}, "search": "13 relaxations at neighbouring places, 63 NEBs and 74 saddles", "hops": [{"hop": "the vacancy moves", "saddles_on_the_way": 1, "at_the_highest": "a rearrangement on the way", "film's_change": {"furthest_move": "O by 1.60 Å", "move_over_0.5_Å": "2 O, 1 Ga and 1 Zn", "bonds_broken": "3 In–O, 1 Ga–O and 1 Zn–O", "bonds_made": "1 In–O, 1 Ga–O and 1 Zn–O"}, "saddle": {"its_unstable_mode_moves_most": "O", "moving_O's_metals": "Zn at 1.86 Å (3 O), Zn at 1.91 Å (4 O), In at 2.05 Å (5 O)", "atoms_within_3.5_Å_of_the_moving_O_xyz": "O 0.00 0.00 0.00; Zn -0.17 -1.80 0.47; Zn 1.02 0.52 -1.53; In -0.99 1.52 0.96; O 0.51 2.82 0.29; In 1.76 -0.28 2.30; O 0.26 -1.79 2.37; O 0.28 1.33 2.69; O 0.79 -1.04 -2.74; O -2.36 0.26 1.98; O 2.94 0.30 -1.09; O -0.33 -3.22 -0.66", "imaginary_wavenumber_cm⁻¹": 99}, "end": {"metals_about_the_emptied_site": "In2Zn"}, "end_over_the_start_eV": {"r²SCAN": -0.11, "HSE06": -0.11, "DD-PBE0": -0.1, "HISS": -0.05, "HSE06, relaxed": -0.11}, "barrier_eV": {"r²SCAN": 0.24, "HSE06": 0.18, "DD-PBE0": 0.17, "HISS": 0.13, "HSE06, relaxed": 0.18}, "barrier's_range_across_methods": {"eV": 0.11, "percent_of_their_mean": 63}, "zero-point_change_eV": -0.01, "rates": {"100 °C": {"prefactor_THz": 2.8, "log10_of_the_rate_per_second": {"r²SCAN": 9.2, "HSE06": 10.0, "DD-PBE0": 10.2, "HISS": 10.7, "HSE06, relaxed": 10.0}, "range_in_decades": 1.5}, "250 °C": {"prefactor_THz": 2.8, "log10_of_the_rate_per_second": {"r²SCAN": 10.1, "HSE06": 10.7, "DD-PBE0": 10.8, "HISS": 11.2, "HSE06, relaxed": 10.7}, "range_in_decades": 1.1}, "400 °C": {"prefactor_THz": 2.7, "log10_of_the_rate_per_second": {"r²SCAN": 10.6, "HSE06": 11.1, "DD-PBE0": 11.2, "HSE06, relaxed": 11.1}, "range_in_decades": 0.6}}, "notes": ["No rate is given where the highest saddle counted, with its zero-point energy, is under 2kT, or where it would pass kT/h, as the theory then fails."]}, {"hop": "the vacancy moves", "saddles_on_the_way": 5, "film's_change": {"furthest_move": "O by 2.17 Å", "move_over_0.5_Å": "7 O, 1 In and 2 Zn", "bonds_broken": "4 In–O, 2 Ga–O and 4 Zn–O", "bonds_made": "4 In–O and 4 Zn–O"}, "saddle": {"its_unstable_mode_moves_most": "O", "moving_O's_metals": "Zn at 1.92 Å (5 O), In at 2.05 Å (4 O), Zn at 2.09 Å (4 O)", "atoms_within_3.5_Å_of_the_moving_O_xyz": "O 0.00 0.00 0.00; Zn -1.48 -1.06 -0.61; In 1.00 1.73 -0.46; Zn 0.61 -0.97 1.75; Zn 1.85 -1.54 -0.81; O -0.91 -2.14 1.42; Zn -2.09 1.46 1.18; O 2.20 1.32 1.17; O -1.98 0.05 -2.27; O 2.29 -1.72 1.04; O -0.74 2.90 -1.06; Zn -2.31 1.83 -1.63", "imaginary_wavenumber_cm⁻¹": 171}, "end": {"metals_about_the_emptied_site": "InZn3"}, "end_over_the_start_eV": {"r²SCAN": 0.4, "HSE06": 0.42, "DD-PBE0": 0.43, "HISS": 0.45, "HSE06, relaxed": 0.4}, "barrier_eV": {"r²SCAN": 0.85, "HSE06": 0.82, "DD-PBE0": 0.82, "HISS": 0.8, "HSE06, relaxed": 0.8}, "barrier's_range_across_methods": {"eV": 0.05, "percent_of_their_mean": 6}, "zero-point_change_eV": -0.03, "other_saddles_that_slow_it": [{"over_r²SCAN's_highest_eV": {"r²SCAN": -0.17, "HSE06": -0.06, "DD-PBE0": -0.03, "HISS": 0.13}, "imaginary_wavenumber_cm⁻¹": 61, "zero-point_change_eV": -0.08, "prefactor_THz": {"100 °C": 120.0, "250 °C": 92.0, "400 °C": 81.0}}, {"over_r²SCAN's_highest_eV": {"r²SCAN": -0.29, "HSE06": -0.19, "DD-PBE0": -0.18, "HISS": -0.11}, "imaginary_wavenumber_cm⁻¹": 137, "zero-point_change_eV": -0.04, "prefactor_THz": {"100 °C": 42.0, "250 °C": 38.0, "400 °C": 37.0}}, {"over_r²SCAN's_highest_eV": {"r²SCAN": -0.31, "HSE06": -0.21, "DD-PBE0": -0.2, "HISS": -0.06}, "imaginary_wavenumber_cm⁻¹": 33, "zero-point_change_eV": -0.07, "prefactor_THz": {"100 °C": 38.0, "250 °C": 29.0, "400 °C": 26.0}}], "rates": {"100 °C": {"prefactor_THz": 210.0, "log10_of_the_rate_per_second": {"r²SCAN": 2.9, "HSE06": 3.2, "DD-PBE0": 3.1, "HISS": 1.6, "HSE06, relaxed": 3.4}, "range_in_decades": 1.8}, "250 °C": {"prefactor_THz": 210.0, "log10_of_the_rate_per_second": {"r²SCAN": 6.2, "HSE06": 6.2, "DD-PBE0": 6.1, "HISS": 5.0, "HSE06, relaxed": 6.3}, "range_in_decades": 1.3}, "400 °C": {"prefactor_THz": 220.0, "log10_of_the_rate_per_second": {"r²SCAN": 7.9, "HSE06": 7.8, "DD-PBE0": 7.7, "HISS": 6.9, "HSE06, relaxed": 7.9}, "range_in_decades": 1.0}}, "notes": ["Its rates count the other saddles given too, while the barrier and the prefactor beside them are those of r²SCAN's highest alone. A height over it is from single points at both saddles, as the search left them, with spin tested only at a narrow gap. Relaxed HSE06 takes HSE06's."]}, {"hop": "the vacancy moves", "saddles_on_the_way": 5, "at_the_highest": "a rearrangement on the way", "film's_change": {"furthest_move": "O by 1.55 Å", "move_over_0.5_Å": "4 O, 5 Zn, 1 Ga and 1 In", "bonds_broken": "4 In–O, 4 Ga–O and 3 Zn–O", "bonds_made": "3 In–O, 2 Ga–O and 5 Zn–O"}, "saddle": {"its_unstable_mode_moves_most": "O", "moving_O's_metals": "Zn at 1.96 Å (4 O), Zn at 1.96 Å (4 O), Zn at 2.00 Å (5 O), Ga at 2.30 Å (5 O)", "atoms_within_3.5_Å_of_the_moving_O_xyz": "O 0.00 0.00 0.00; Zn 1.54 -1.03 -0.63; Zn -1.89 -0.14 -0.50; Zn -0.30 1.63 1.12; Ga 0.16 -1.11 2.01; Zn -0.38 1.20 -2.30; O -0.78 0.41 2.59; O 1.77 -1.88 1.15; O -2.36 1.62 0.53; O 2.02 2.05 0.73; O -2.44 -1.95 -0.67; O -0.55 2.94 -1.29; O -0.81 -2.68 1.71; O -2.28 0.75 -2.27; O 1.59 -1.68 -2.42; O 3.25 -0.02 -1.01", "imaginary_wavenumber_cm⁻¹": 140}, "end": {"metals_about_the_emptied_site": "GaZn2"}, "end_over_the_start_eV": {"r²SCAN": 0.25, "HSE06": 0.33, "DD-PBE0": 0.34, "HISS": 0.4, "HSE06, relaxed": 0.31}, "barrier_eV": {"r²SCAN": 0.89, "HSE06": 0.99, "DD-PBE0": 1.02, "HISS": 1.18, "HSE06, relaxed": 1.0}, "barrier's_range_across_methods": {"eV": 0.29, "percent_of_their_mean": 28}, "zero-point_change_eV": -0.08, "other_saddles_that_slow_it": [{"over_r²SCAN's_highest_eV": {"r²SCAN": -0.15, "HSE06": -0.12, "DD-PBE0": -0.11, "HISS": -0.09}, "imaginary_wavenumber_cm⁻¹": 105, "zero-point_change_eV": -0.09, "prefactor_THz": {"100 °C": 77.0, "250 °C": 54.0, "400 °C": 47.0}}], "rates": {"100 °C": {"prefactor_THz": 170.0, "log10_of_the_rate_per_second": {"r²SCAN": 2.1, "HSE06": 0.8, "DD-PBE0": 0.4, "HISS": -1.8, "HSE06, relaxed": 0.7}, "range_in_decades": 4.0}, "250 °C": {"prefactor_THz": 120.0, "log10_of_the_rate_per_second": {"r²SCAN": 5.4, "HSE06": 4.4, "DD-PBE0": 4.1, "HISS": 2.6, "HSE06, relaxed": 4.4}, "range_in_decades": 2.9}, "400 °C": {"prefactor_THz": 110.0, "log10_of_the_rate_per_second": {"r²SCAN": 7.3, "HSE06": 6.5, "DD-PBE0": 6.2, "HISS": 5.0, "HSE06, relaxed": 6.4}, "range_in_decades": 2.3}}, "notes": ["Its rates count the other saddle given too, while the barrier and the prefactor beside them are those of r²SCAN's highest alone. A height over it is from single points at both saddles, as the search left them, with spin tested only at a narrow gap. Relaxed HSE06 takes HSE06's."]}]}, {"charge": "0", "start": {"vacant_O_site_in_the_perfect_film": {"its_metals_(and_how_many_O_each_has)": "Zn at 1.98 Å (4 O), In at 2.11 Å (5 O), Zn at 2.13 Å (4 O), In at 2.21 Å (6 O)", "Bader_charge_e": -1.29, "electron's_potential_energy_over_the_mean_at_O_eV": -0.21}, "trapped_electrons": {"of_the_highest_filled_level": "In with 4 O has 19% (and gains 0.69 e), Zn with 3 O has 14% (and gains 0.33 e)", "closest_of_those_metals": "In–Zn at 2.77 Å, against 3.46 in the perfect film"}}, "search": "14 relaxations at neighbouring places, 13 NEBs and 15 saddles", "ionising": "It can give electrons to the conduction band. In r²SCAN the lowest such way found has its top 0.68 eV over the start. That is only an upper bound, and has no rate, since the band lies well over its true edge at this k-point. That way is lower than any hop that was found at this charge, so in r²SCAN it would probably ionise first.", "hops": [{"hop": "the vacancy moves", "saddles_on_the_way": 1, "film's_change": {"furthest_move": "O by 3.11 Å", "move_over_0.5_Å": "1 O and 1 Zn", "bonds_broken": "1 In–O and 3 Zn–O", "bonds_made": "1 In–O and 3 Zn–O"}, "saddle": {"its_unstable_mode_moves_most": "O", "moving_O's_metals": "In at 2.14 Å (5 O), Zn at 2.15 Å (4 O), In at 2.21 Å (5 O), Zn at 2.28 Å (5 O)", "atoms_within_3.5_Å_of_the_moving_O_xyz": "O 0.00 0.00 0.00; In 0.24 -0.16 -2.13; Zn -1.63 1.36 0.35; In 1.40 1.15 1.26; Zn -0.53 -1.42 1.71; O 0.22 0.11 2.70; O -0.14 2.69 0.94; O 0.29 2.03 -2.01; O 0.17 -2.34 -2.15; O -0.73 -3.09 0.77; Zn 3.04 -1.43 -0.28; O -1.84 -0.44 -2.80; Ga 0.49 -3.35 -0.59", "imaginary_wavenumber_cm⁻¹": 120}, "end": {"trapped_electrons": {"of_the_highest_filled_level": "In with 4 O has 21% (and gains 0.66 e), Zn with 3 O has 20% (and gains 0.42 e)", "closest_of_those_metals": "In–Zn at 2.54 Å, against 3.05 in the perfect film"}, "metals_about_the_emptied_site": "In2Zn2"}, "end_over_the_start_eV": {"r²SCAN": -0.17, "HSE06": -0.32, "DD-PBE0": -0.37, "HISS": -0.58}, "barrier_eV": {"r²SCAN": 1.27, "HSE06": 1.51, "DD-PBE0": 1.65, "HISS": 1.92}, "barrier's_range_across_methods": {"eV": 0.65, "percent_of_their_mean": 41}, "zero-point_change_eV": -0.05, "rates": {"100 °C": {"prefactor_THz": 86.0, "log10_of_the_rate_per_second": {"DD-PBE0": -8.4}}, "250 °C": {"prefactor_THz": 73.0, "log10_of_the_rate_per_second": {"DD-PBE0": -2.0}}, "400 °C": {"prefactor_THz": 68.0, "log10_of_the_rate_per_second": {"DD-PBE0": 1.5}}}, "notes": ["At the saddle, in r²SCAN, HSE06, HISS and relaxed HSE06, the highest filled level lies over the conduction edge or within 0.3 eV of it, so in a larger cell the band may take its electrons.", "At the saddle, in HISS, two electrons are unpaired, though the structure was found without spin.", "At the saddle, the program warns of gap_may_close in HSE06, DD-PBE0, HISS and relaxed HSE06."]}], "notes": ["At the start, relaxing in HSE06 led to another structure, with a move of 0.5 Å, so that has no value."]}], "note_on_the_runs": "A run of rough relaxations has up to four, with the time of all and the steps of the longest.", "run_times": ["rough r²SCAN relaxations of a search, in our DFT code, 8 runs (161 atoms): 88 to 376 s each on 8 vCPUs (AMD EPYC).", "rough r²SCAN bands, with their saddles and descents, in our DFT code, 76 runs (161 atoms): 101 to 2,648 s each on 8 vCPUs (AMD EPYC, Intel Xeon).", "r²SCAN saddle search and single point, in our DFT code, 5 runs (161 atoms): 251 to 587 s each on 8 vCPUs (AMD EPYC, Intel Xeon).", "single points in HSE06, DD-PBE0, HISS, with the search for lower states, in our DFT code, 4 runs (161 atoms): 41 to 53 s each on one H100.", "HSE06 saddle search and single point, in our DFT code, 2 runs (161 atoms): 29 to 30 s each on one H100.", "r²SCAN relaxation and single point, in our DFT code, 4 runs (161 atoms): 207 to 337 s each on 8 vCPUs (AMD EPYC, Intel Xeon).", "HSE06 relaxation and single point, in our DFT code, 2 runs (161 atoms): 31 to 32 s each on one H100.", "the whole cell's rough r²SCAN force constants, by finite differences, in our DFT code, 9 runs (161 atoms): 163 to 232 s each on one H100.", "single points in HSE06, DD-PBE0, HISS, with the search for lower states, in our DFT code, 4 runs (161 atoms): 35 to 250 s each on one H200.", "HSE06 saddle search and single point, in our DFT code, 2 runs (161 atoms): 28 to 29 s each on one H200.", "HSE06 relaxation and single point, in our DFT code, 2 runs (161 atoms): 21 to 24 s each on one H200.", "the whole cell's rough r²SCAN force constants, by finite differences, in our DFT code, 2 runs (161 atoms): 159 to 196 s each on one H200.", "single points in r²SCAN, HSE06, DD-PBE0, HISS, with the search for lower states, in our DFT code, 7 runs (161 atoms): 39 to 61 s each on one H100."]}